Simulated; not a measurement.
{"series": "Single impacts of Kr at 25 eV on monoclinic HfO₂(-111), along the normal, aimed at point 1 of an evenly scattered sequence", "what_changes": "the surface's ending or coverage, and with it the atoms at the aim", "about": "These values are gathered from the members' own records, and the series may have further members that aren't given here. A pair of members is compared in the methods that have both. The methods disagree on it if two put it in opposite orders, each by more than any stated margin, and it's otherwise too close to tell if one is within that margin. Signs are counted likewise. A percentage is null where the mean size is within the margin. Agreement between methods doesn't show that they're right.", "quantities": [{"quantity": "the share of its energy that the projectile takes away, in %", "methods_and_checks": ["Each value is from one trajectory of a neutral atom into a slab at rest, by Born–Oppenheimer dynamics in VASP in the functional that is named. It hasn't been checked against measurements. The periodic cells are small, which can change what leaves and the damage. Such cells were tested against much larger ones with Ar, on a learned potential. Where either cell lost an atom off its top, both lost as many in about 70%. The counts of broken bonds differed by 28% of their mean. Bonds are judged by distance."], "members": [{"member": "bare monoclinic HfO₂(-111)", "note": "In r²SCAN: The Kr is reflected, and keeps 3.46 eV (13.8% of its energy). Nothing else leaves within 340 fs. No bond is left broken or new.", "r²SCAN": 13.8}, {"member": "fluorinated monoclinic HfO₂(-111), with 18.3 F per nm²", "note": "In r²SCAN: The Kr is reflected, and keeps 3.39 eV (13.6% of its energy). Nothing else leaves within 317 fs. Once relaxed, atoms of the slab that have moved by over 1 Å: none. The furthest move is 0.66 Å. Bonds between its remaining atoms that are broken: 1 Hf–F. New ones: none. That is only a rearrangement, within 0.2 eV of the untouched slab's energy. Its own record lists a doubt.", "r²SCAN": 13.6}]}, {"quantity": "the projectile's greatest depth beneath the top layer of Hf atoms, in Å", "methods_and_checks": ["Each value is from one trajectory of a neutral atom into a slab at rest, by Born–Oppenheimer dynamics in VASP in the functional that is named. It hasn't been checked against measurements. That layer's height is the one above which the slab at rest has about one such atom per 30 Å²."], "members": [{"member": "bare monoclinic HfO₂(-111)", "note": "Its highest Hf, which is bonded to 6 O, lies 0.3 Å above that layer, and its highest atom of any kind 1.2 Å.", "r²SCAN": -0.49}, {"member": "fluorinated monoclinic HfO₂(-111), with 18.3 F per nm²", "note": "Its highest Hf, which is bonded to 3 O and 5 F, lies 0.3 Å above that layer, and its highest atom of any kind 2.1 Å. Its own record lists a doubt.", "r²SCAN": -0.81}]}, {"quantity": "the greatest kinetic energy of any of the slab's atoms, in eV", "methods_and_checks": ["Each value is from one trajectory of a neutral atom into a slab at rest, by Born–Oppenheimer dynamics in VASP in the functional that is named. It hasn't been checked against measurements."], "members": [{"member": "bare monoclinic HfO₂(-111)", "r²SCAN": 4.75}, {"member": "fluorinated monoclinic HfO₂(-111), with 18.3 F per nm²", "note": "Its own record lists a doubt.", "r²SCAN": 3.73}]}, {"quantity": "the potential energy at the step with the greatest force on the projectile, in eV", "methods_and_checks": ["Single points in VASP on structures from one r²SCAN trajectory for each member, counted from the slab at rest and the projectile far away. All the methods share those structures, and what an impact leaves is partly chance, so their agreement doesn't make a jump between members a trend. No such energy has been checked against a measurement."], "members": [{"member": "bare monoclinic HfO₂(-111)", "r²SCAN": 12.32, "r²SCAN+rVV10": 12.03, "PBEsol": 11.43, "RPBE": 13.2}, {"member": "fluorinated monoclinic HfO₂(-111), with 18.3 F per nm²", "note": "Its own record lists a doubt.", "r²SCAN": 11.84, "r²SCAN+rVV10": 11.52, "PBEsol": 11.0, "RPBE": 12.86}], "agreement": {"margin": 0.2, "all methods": {"on_each_member's_sign": {"agree": 2, "disagree": 0}, "on_each_pair's_order": {"agree": 1, "disagree": 0}}, "r²SCAN+rVV10 against r²SCAN": {"on_each_member's_sign": {"agree": 2, "disagree": 0}, "on_each_pair's_order": {"agree": 1, "disagree": 0}, "mean_difference": -0.305, "mean_absolute_difference_as_percent_of_the_mean_size": 2.5, "mean_absolute_difference_in_changes_between_members_as_percent_of_their_mean_size": 6.2}, "PBEsol against r²SCAN": {"on_each_member's_sign": {"agree": 2, "disagree": 0}, "on_each_pair's_order": {"agree": 1, "disagree": 0}, "mean_difference": -0.865, "mean_absolute_difference_as_percent_of_the_mean_size": 7.2, "mean_absolute_difference_in_changes_between_members_as_percent_of_their_mean_size": 10.4}, "RPBE against r²SCAN": {"on_each_member's_sign": {"agree": 2, "disagree": 0}, "on_each_pair's_order": {"agree": 1, "disagree": 0}, "mean_difference": 0.95, "mean_absolute_difference_as_percent_of_the_mean_size": 7.9, "mean_absolute_difference_in_changes_between_members_as_percent_of_their_mean_size": 29.2}}}]}